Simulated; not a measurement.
{"material": "Ibam SiSe₂(010) on R-3m RbSmO₂(0001)", "family": "junctions of semiconductors and insulators", "design": {"substrate": "RbSmO2", "film": "SiSe2", "fit": 1}, "method": "One abrupt interface between two stoichiometric slabs in vacuum, at 0 K, with the film strained to the substrate. Indices are on the axes of each space group's standard setting. Each crystal was relaxed beforehand in r²SCAN+rVV10 in VASP. The learned potential PET-MAD ranked its faces and endings, and with D3 chose the arrangement, and but for magnetic metals and some other magnets set the film's thinning and inner displacements and each slab's far face, which DFT holds as they are. r²SCAN+rVV10 in our DFT code (PAW, 480 eV, dipole correction) relaxed up to 6 Å on each side of the interface, and the same atoms of each slab alone, for up to three pairs of endings. The values are those of the pair with the highest work of separation less the cost of its two cuts, which is the potential's less what the bare slabs gain in DFT. Band edges are those of the unstrained bulk crystals in HSE06, plus any spin–orbit shift from r²SCAN in VASP, lined up by the atoms' potentials in each slab's middle, and followed to the interface along any field there.", "check_against_measurements": {"summary": "The valence offsets were compared with published measurements on 103 pairs, whatever face was measured, and the conduction offsets on 40, many of them derived from measured gaps. They were 0.91 and 0.93 eV off (root mean square). Half of the valence offsets were within 0.38 eV, but 19 missed by over 1 eV, and the worst by 3.9 eV. Sorted afterwards, those with a face that is said to be made neutral by a partly filled plane, or with a warning of a field, did no better than predicting no change, and those with a gap of over 6 eV were about 1.2 eV off. The work and the dipole are unchecked. About a fifth of the library was added after this comparison: most of its magnets, ordered alloys and semimetals, every crystal of over 24 atoms, and those with Pr, Nd or a noble gas.", "properties": {"valence offset": {"bar": "missed, with a mean error in a change of 0.92 eV, against a bar of 0.35 and 1.76 for predicting no change", "least_change_taken_as_resolved": "0.95 eV"}, "conduction offset": {"bar": "missed, with a mean error in a change of 0.70 eV, against a bar of 0.35 and 1.42 for predicting no change", "least_change_taken_as_resolved": "0.95 eV"}}}, "known_limit": "Where our DFT code holds a lanthanide's 4f shell in the core, it uses pslibrary's PAW files with an added f projector. That projector was set by agreement with VASP, so a repeat in VASP isn't wholly independent. Our DFT code often warns that a k-mesh, which is shifted off Γ, lacks the crystal's symmetry. For 107 bulk crystals with that warning, the HSE06 gaps were within 0.1 eV of VASP's. Its effect on the slabs is untested.", "warnings": ["The 4f electrons of Sm are held in the core, as for a trivalent atom, by pslibrary's PAW files with an added f projector that was set by agreement with VASP.", "Nothing tests how far the two crystals would react in time, or whether this interface could be grown. Other faces, endings or oxygen contents can give very different values."], "caution": "Some of these results are doubtful; see the notes after them.", "substrate": {"formula": "RbSmO2", "space_group": "R-3m", "lattice_lengths_A": [3.572, 3.572, 19.51], "face": "(0001)", "cells_in_the_ending": 2, "outer_planes_before_relaxing": "Rb, O₂ at 2.1 Å", "on_the_relaxed_bare_face": "each element's outermost atom lies at a depth of 0.0 Å for Rb, 1.7 Å for O and 2.9 Å for Sm", "hse06_gap_eV": 4.88, "r2scan_rvv10_gap_without_spin_orbit_coupling_eV": 3.89, "spin_orbit_coupling_included": true, "bare_ionisation_energy_eV": 2.38, "bare_electron_affinity_eV": -2.51}, "film": {"formula": "SiSe2", "space_group": "Ibam", "lattice_lengths_A": [6.008, 9.642, 5.851], "face": "(010)", "cells_in_the_ending": 1, "outer_planes_before_relaxing": "Se₂, Si₂ at 1.2 Å, Se₂ at 2.4 Å", "on_the_relaxed_bare_face": "each element's outermost atom lies at a depth of 0.0 Å for Se and 1.2 Å for Si", "note": "The lattice lengths are the unstrained crystal's, and the bare levels the strained film's.", "hse06_gap_eV": 2.66, "r2scan_rvv10_gap_without_spin_orbit_coupling_eV": 2.04, "spin_orbit_coupling_included": true, "bare_ionisation_energy_eV": 6.24, "bare_electron_affinity_eV": 3.58}, "fit": "3 cells of SiSe₂(010) on 10 of RbSmO₂(0001), with [100] along [1-100], in 110.5 Å² and 192 atoms; the film is strained by +3.0% and +1.8% in the plane and −2.2% along its normal", "values": {"valence_offset_eV": -1.87, "conduction_offset_eV": -4.09, "work_of_separation_J_per_m2": 0.18, "shortest_distance_across_A": 3.67, "interface_dipole_eV": 1.99, "alignment": "staggered (type II), with the lower conduction edge in SiSe₂ and the higher valence edge in RbSmO₂"}, "standard_errors": {"valence_offset_eV": 0.2, "conduction_offset_eV": 0.2, "interface_dipole_eV": 0.2}, "definitions": {"valence_offset_eV": "The film's valence edge less the substrate's.", "conduction_offset_eV": "The film's conduction edge less the substrate's.", "work_of_separation_J_per_m2": "The energy to part the interface into two relaxed slabs, with the film still strained.", "shortest_distance_across_A": "The shortest distance between an atom of the substrate and one of the film.", "interface_dipole_eV": "How far joining raises the film's levels against the substrate's, from where a common vacuum level puts them.", "standard_errors": "Rough allowances for tied endings, a field in a slab, charge in r²SCAN's bands or a semimetal's gap on the k-mesh. They aren't statistical, and leave out the method's own error."}, "search": ["the learned potential PET-MAD, with D3's dispersion, relaxed 32 placings, and has a work of separation of 0.42 J/m² for this one", "RbSmO₂(0001) is made neutral by a partly filled outer plane, and ends, before relaxing and in 2 cells of its face, in Rb, O₂ at 2.1 Å", "SiSe₂ ends, before relaxing and in one cell of its face, in Se₂, Si₂ at 1.2 Å, Se₂ at 2.4 Å", "the potential has no spin, and was given Y in place of Sm"], "other_endings": [], "bonding": "shortest distance across 3.67 Å (Se–Rb, the film's atom first); contacts within 1.17 times their covalent radii and 0.7 Å of both atoms' shortest: Se–Rb 6.3 per nm² at 3.67–3.97 Å", "structure": {"cell_A": [[-5.358, -3.093, 0.0], [8.93, -15.467, 0.0], [0.0, 0.0, 51.84]], "symbols": "Rb O O Sm Sm O O Rb Rb O O Sm Sm O O Rb Rb O O Sm Sm O O Rb Rb O O Sm Sm O O Rb Rb O O Sm Sm O O Rb Rb O O Sm Sm O O Rb Rb O O Sm Sm O O Rb Rb O O Sm Sm O O Rb Rb O O Sm Sm O O Rb Rb O O Sm Sm O O Rb Rb O O Sm Sm O O Rb Rb O O Sm Sm O O Rb Rb O O Sm Sm O O Rb Rb O O Sm Sm O O Rb Rb O O Sm Sm O O Rb Se Se Si Si Se Se Se Se Si Si Se Se Se Se Si Si Se Se Se Se Si Si Se Se Se Se Si Si Se Se Se Se Si Si Se Se Se Se Si Si Se Se Se Se Si Si Se Se Se Se Si Si Se Se Se Se Si Si Se Se Se Se Si Si Se Se Se Se Si Si Se Se", "substrate_atoms": 120, "positions_from_the_learned_potential_A": [[3.44, -12.45, 6.59], [1.83, -13.38, 8.52], [5.28, -13.45, 8.4], [5.37, -11.34, 9.47], [3.55, -14.45, 9.61], [3.59, -12.36, 10.7], [7.1, -12.4, 10.65], [5.36, -13.4, 12.73], [1.79, -13.4, 12.73], [3.57, -14.44, 14.8], [5.36, -11.34, 14.8], [7.14, -12.37, 15.98], [3.57, -12.37, 15.98], [5.36, -13.4, 17.16], [1.79, -13.4, 17.16], [5.36, -11.34, 19.23], [3.57, -14.44, 19.23], [3.55, -12.39, 21.2], [1.82, -15.45, 21.26], [1.76, -13.42, 22.47], [5.37, -13.4, 22.35], [5.31, -11.37, 23.4], [3.64, -14.4, 23.52], [3.66, -12.3, 25.4], [1.66, -9.36, 6.59], [0.04, -10.29, 8.52], [3.5, -10.35, 8.4], [3.58, -8.24, 9.47], [1.77, -11.35, 9.61], [1.81, -9.27, 10.7], [5.32, -9.3, 10.65], [3.57, -10.31, 12.73], [0.0, -10.31, 12.73], [1.79, -11.34, 14.8], [3.57, -8.25, 14.8], [5.36, -9.28, 15.98], [1.79, -9.28, 15.98], [3.57, -10.31, 17.16], [-0.0, -10.31, 17.16], [3.57, -8.25, 19.23], [1.79, -11.34, 19.23], [1.77, -9.29, 21.2], [0.04, -12.36, 21.26], [-0.02, -10.33, 22.47], [3.58, -10.31, 22.34], [3.53, -8.27, 23.39], [1.85, -11.3, 23.51], [1.92, -9.15, 25.39], [-0.13, -6.27, 6.59], [-1.74, -7.19, 8.52], [1.71, -7.26, 8.4], [1.8, -5.15, 9.47], [-0.02, -8.26, 9.61], [0.02, -6.17, 10.7], [3.53, -6.21, 10.65], [1.79, -7.22, 12.73], [-1.79, -7.22, 12.73], [0.0, -8.25, 14.8], [1.79, -5.16, 14.8], [3.57, -6.19, 15.98], [0.0, -6.19, 15.98], [1.79, -7.22, 17.16], [-1.79, -7.22, 17.16], [1.79, -5.16, 19.23], [0.0, -8.25, 19.23], [-0.02, -6.2, 21.19], [-1.75, -9.26, 21.25], [-1.8, -7.23, 22.46], [1.8, -7.21, 22.32], [1.74, -5.19, 23.39], [0.07, -8.21, 23.5], [0.11, -6.12, 25.38], [-1.92, -3.17, 6.59], [-3.53, -4.1, 8.52], [-0.08, -4.17, 8.4], [0.01, -2.06, 9.47], [-1.81, -5.17, 9.61], [-1.76, -3.08, 10.7], [1.74, -3.12, 10.65], [0.0, -4.12, 12.73], [-3.57, -4.12, 12.73], [-1.79, -5.16, 14.8], [0.0, -2.06, 14.8], [1.79, -3.09, 15.98], [-1.79, -3.09, 15.98], [-0.0, -4.12, 17.16], [-3.57, -4.12, 17.16], [0.0, -2.06, 19.23], [-1.79, -5.16, 19.23], [-1.81, -3.11, 21.2], [-3.54, -6.17, 21.25], [-3.59, -4.14, 22.47], [0.01, -4.12, 22.33], [-0.05, -2.09, 23.39], [-1.72, -5.12, 23.51], [-1.66, -3.08, 25.38], [5.23, -15.55, 6.59], [3.61, -16.47, 8.52], [7.07, -16.54, 8.4], [7.15, -14.43, 9.47], [5.34, -17.54, 9.61], [5.38, -15.45, 10.7], [8.89, -15.49, 10.65], [7.14, -16.5, 12.73], [3.57, -16.5, 12.73], [5.36, -17.53, 14.8], [7.14, -14.44, 14.8], [8.93, -15.47, 15.98], [5.36, -15.47, 15.98], [7.14, -16.5, 17.16], [3.57, -16.5, 17.16], [7.14, -14.44, 19.23], [5.36, -17.53, 19.23], [5.34, -15.48, 21.2], [3.6, -18.54, 21.25], [3.55, -16.51, 22.48], [-1.77, -1.03, 22.34], [7.1, -14.47, 23.4], [-3.5, -2.03, 23.51], [5.49, -15.43, 25.41], [6.83, -14.3, 45.24], [-3.8, -3.25, 45.25], [-4.14, -5.17, 44.05], [3.31, -18.05, 44.05], [3.67, -16.12, 42.87], [-0.62, -1.42, 42.86], [-3.3, -2.95, 40.49], [6.35, -14.59, 40.5], [5.99, -16.51, 39.3], [-1.45, -3.61, 39.32], [-1.09, -1.69, 38.12], [4.15, -15.84, 38.11], [6.82, -14.3, 35.78], [-3.77, -3.25, 35.78], [-4.13, -5.16, 34.58], [3.31, -18.05, 34.6], [3.67, -16.13, 33.41], [-0.61, -1.4, 33.4], [-3.3, -3.03, 31.12], [6.37, -14.6, 31.25], [5.97, -16.5, 30.06], [-1.42, -3.58, 29.95], [-1.12, -1.61, 28.79], [4.11, -15.82, 28.88], [0.88, -3.99, 45.24], [-0.82, -8.41, 45.25], [-1.16, -10.32, 44.05], [-2.65, -7.74, 44.05], [-2.28, -5.81, 42.87], [2.35, -6.57, 42.86], [-0.32, -8.11, 40.49], [0.39, -4.28, 40.5], [0.04, -6.19, 39.3], [1.53, -8.77, 39.32], [1.89, -6.85, 38.12], [-1.81, -5.53, 38.11], [0.87, -3.99, 35.78], [-0.8, -8.4, 35.78], [-1.15, -10.32, 34.58], [-2.64, -7.74, 34.6], [-2.28, -5.82, 33.41], [2.36, -6.56, 33.4], [-0.36, -8.11, 31.04], [0.45, -4.26, 31.08], [0.06, -6.17, 29.9], [1.54, -8.77, 29.96], [1.91, -6.87, 28.7], [-1.72, -5.45, 28.62], [3.86, -9.14, 45.24], [2.15, -13.56, 45.25], [1.82, -15.48, 44.05], [0.33, -12.9, 44.05], [0.69, -10.97, 42.87], [5.33, -11.73, 42.86], [2.65, -13.27, 40.49], [3.37, -9.43, 40.5], [3.01, -11.35, 39.3], [4.5, -13.92, 39.32], [4.86, -12.01, 38.12], [1.17, -10.68, 38.11], [3.84, -9.14, 35.78], [2.18, -13.56, 35.78], [1.82, -15.47, 34.58], [0.34, -12.89, 34.6], [0.7, -10.97, 33.41], [5.34, -11.71, 33.4], [2.63, -13.25, 31.22], [3.38, -9.36, 31.17], [3.06, -11.33, 30.06], [4.51, -13.92, 30.12], [4.94, -12.0, 28.92], [1.25, -10.72, 28.76]], "relaxed_positions_A": [[3.44, -12.45, 6.59], [1.83, -13.38, 8.52], [5.28, -13.45, 8.4], [5.37, -11.34, 9.47], [3.55, -14.45, 9.61], [3.59, -12.36, 10.7], [7.1, -12.4, 10.65], [5.36, -13.4, 12.73], [1.79, -13.4, 12.73], [3.57, -14.44, 14.8], [5.36, -11.34, 14.8], [7.14, -12.37, 15.98], [3.57, -12.37, 15.98], [5.36, -13.4, 17.16], [1.79, -13.4, 17.16], [5.36, -11.34, 19.23], [3.57, -14.44, 19.23], [3.53, -12.4, 21.26], [1.83, -15.44, 21.33], [1.77, -13.42, 22.57], [5.36, -13.4, 22.4], [5.29, -11.38, 23.56], [3.66, -14.39, 23.69], [3.65, -12.31, 25.48], [1.66, -9.36, 6.59], [0.04, -10.29, 8.52], [3.5, -10.35, 8.4], [3.58, -8.24, 9.47], [1.77, -11.35, 9.61], [1.81, -9.27, 10.7], [5.32, -9.3, 10.65], [3.57, -10.31, 12.73], [0.0, -10.31, 12.73], [1.79, -11.34, 14.8], [3.57, -8.25, 14.8], [5.36, -9.28, 15.98], [1.79, -9.28, 15.98], [3.57, -10.31, 17.16], [0.0, -10.31, 17.16], [3.57, -8.25, 19.23], [1.79, -11.34, 19.23], [1.75, -9.3, 21.25], [0.05, -12.35, 21.33], [-0.01, -10.32, 22.57], [3.58, -10.31, 22.39], [3.51, -8.28, 23.54], [1.86, -11.29, 23.68], [1.93, -9.17, 25.47], [-0.13, -6.27, 6.59], [-1.74, -7.19, 8.52], [1.71, -7.26, 8.4], [1.8, -5.15, 9.47], [-0.02, -8.26, 9.61], [0.02, -6.17, 10.7], [3.53, -6.21, 10.65], [1.79, -7.22, 12.73], [-1.79, -7.22, 12.73], [0.0, -8.25, 14.8], [1.79, -5.16, 14.8], [3.57, -6.19, 15.98], [0.0, -6.19, 15.98], [1.79, -7.22, 17.16], [-1.79, -7.22, 17.16], [1.79, -5.16, 19.23], [0.0, -8.25, 19.23], [-0.04, -6.21, 21.25], [-1.74, -9.25, 21.32], [-1.8, -7.23, 22.57], [1.79, -7.21, 22.38], [1.72, -5.19, 23.54], [0.08, -8.2, 23.68], [0.13, -6.11, 25.47], [-1.92, -3.17, 6.59], [-3.53, -4.1, 8.52], [-0.08, -4.17, 8.4], [0.01, -2.06, 9.47], [-1.81, -5.17, 9.61], [-1.76, -3.08, 10.7], [1.74, -3.12, 10.65], [0.0, -4.12, 12.73], [-3.57, -4.12, 12.73], [-1.79, -5.16, 14.8], [0.0, -2.06, 14.8], [1.79, -3.09, 15.98], [-1.79, -3.09, 15.98], [0.0, -4.12, 17.16], [-3.57, -4.12, 17.16], [0.0, -2.06, 19.23], [-1.79, -5.16, 19.23], [-1.82, -3.11, 21.25], [-3.53, -6.16, 21.32], [-3.59, -4.14, 22.57], [0.0, -4.12, 22.39], [-0.06, -2.1, 23.55], [-1.7, -5.11, 23.67], [-1.68, -3.05, 25.47], [5.23, -15.55, 6.59], [3.61, -16.47, 8.52], [7.07, -16.54, 8.4], [7.15, -14.43, 9.47], [5.34, -17.54, 9.61], [5.38, -15.45, 10.7], [8.89, -15.49, 10.65], [7.14, -16.5, 12.73], [3.57, -16.5, 12.73], [5.36, -17.53, 14.8], [7.14, -14.44, 14.8], [8.93, -15.47, 15.98], [5.36, -15.47, 15.98], [7.14, -16.5, 17.16], [3.57, -16.5, 17.16], [7.14, -14.44, 19.23], [5.36, -17.53, 19.23], [5.32, -15.49, 21.26], [3.62, -18.54, 21.33], [3.56, -16.51, 22.58], [-1.78, -1.03, 22.39], [7.09, -14.47, 23.55], [-3.49, -2.01, 23.68], [5.52, -15.39, 25.48], [6.84, -14.3, 45.26], [-3.8, -3.25, 45.27], [-4.13, -5.16, 44.07], [3.31, -18.05, 44.07], [3.67, -16.12, 42.89], [-0.62, -1.41, 42.88], [-3.29, -2.95, 40.51], [6.35, -14.59, 40.52], [6.0, -16.5, 39.32], [-1.44, -3.61, 39.34], [-1.08, -1.69, 38.14], [4.15, -15.84, 38.13], [6.83, -14.3, 35.8], [-3.77, -3.24, 35.8], [-4.12, -5.16, 34.6], [3.32, -18.05, 34.62], [3.68, -16.13, 33.43], [-0.61, -1.4, 33.42], [-3.29, -3.01, 31.13], [6.37, -14.59, 31.22], [5.99, -16.5, 30.03], [-1.42, -3.59, 29.94], [-1.08, -1.62, 28.8], [4.12, -15.84, 28.87], [0.89, -3.98, 45.26], [-0.82, -8.4, 45.27], [-1.15, -10.32, 44.07], [-2.64, -7.74, 44.07], [-2.28, -5.81, 42.89], [2.36, -6.57, 42.88], [-0.32, -8.11, 40.51], [0.4, -4.28, 40.52], [0.04, -6.19, 39.32], [1.53, -8.77, 39.34], [1.89, -6.85, 38.14], [-1.8, -5.53, 38.13], [0.87, -3.98, 35.8], [-0.79, -8.4, 35.8], [-1.15, -10.32, 34.6], [-2.63, -7.74, 34.62], [-2.28, -5.82, 33.43], [2.37, -6.56, 33.42], [-0.35, -8.11, 31.06], [0.45, -4.26, 31.09], [0.06, -6.18, 29.89], [1.54, -8.77, 29.93], [1.91, -6.86, 28.7], [-1.76, -5.48, 28.66], [3.86, -9.14, 45.26], [2.16, -13.56, 45.27], [1.82, -15.47, 44.07], [0.33, -12.9, 44.07], [0.7, -10.97, 42.89], [5.34, -11.72, 42.88], [2.66, -13.26, 40.51], [3.38, -9.43, 40.52], [3.02, -11.35, 39.32], [4.51, -13.92, 39.34], [4.87, -12.0, 38.14], [1.18, -10.68, 38.13], [3.85, -9.14, 35.8], [2.18, -13.56, 35.8], [1.83, -15.47, 34.6], [0.34, -12.89, 34.62], [0.7, -10.97, 33.43], [5.34, -11.71, 33.42], [2.64, -13.25, 31.19], [3.38, -9.37, 31.15], [3.05, -11.33, 30.01], [4.51, -13.92, 30.06], [4.95, -11.99, 28.89], [1.23, -10.72, 28.75]], "largest_force_eV_per_A": 0.028}, "notes_on_the_results": {"warnings": ["Alone, the slab of RbSmO₂ has states deep in its gap, as a face that isn't fully reconstructed does. Its bare levels, the dipole and the work may therefore be far from a real surface's, and so may the line-up where the crystals hardly bond.", "The slab of SiSe₂ carries a field, by which its levels are put 0.13 eV lower at the interface than in its middle. The values are less sure for that.", "In r²SCAN's narrower gaps the two crystals' bands overlap, so charge that passes between them may make the offsets too small."]}, "run_times": ["structure search with the learned potential PET-MAD and D3 (192 atoms): 330 s on 16 vCPUs (AMD EPYC).", "r²SCAN+rVV10 potentials and edges of a bulk crystal in our DFT code, 2 runs (4 to 6 atoms): 6 s each on 16 vCPUs (AMD EPYC, Intel Xeon).", "HSE06 band edges of a bulk crystal in our DFT code (4 atoms): 40 s on 16 vCPUs (AMD EPYC).", "HSE06 band edges of a bulk crystal in our DFT code (6 atoms): 11 s on 16 vCPUs (AMD EPYC).", "r²SCAN+rVV10 relaxation of a slab in our DFT code, 3 runs (72 to 192 atoms): 47 to 2,083 s each on 16 vCPUs (AMD EPYC).", "r²SCAN+rVV10 single point of a slab in our DFT code, 3 runs (72 to 192 atoms): 40 to 541 s each on 16 vCPUs (AMD EPYC)."]}